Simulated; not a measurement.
{"material": "P6₃/mmc InGaO₃(0001) on P-3m1 Pr₂O₃(0001)", "family": "junctions of semiconductors and insulators", "design": {"substrate": "Pr2O3", "film": "InGaO3", "fit": 1}, "method": "One abrupt interface between two stoichiometric slabs in vacuum, at 0 K, with the film strained to the substrate. Indices are on the axes of each space group's standard setting. Each crystal was relaxed beforehand in r²SCAN+rVV10 in VASP. The learned potential PET-MAD ranked its faces and endings, and with D3 chose the arrangement, and but for magnetic metals and some other magnets set the film's thinning and inner displacements and each slab's far face, which DFT holds as they are. r²SCAN+rVV10 in our DFT code (PAW, 480 eV, dipole correction) relaxed up to 6 Å on each side of the interface, and the same atoms of each slab alone, for up to three pairs of endings. The values are those of the pair with the highest work of separation less the cost of its two cuts, which is the potential's less what the bare slabs gain in DFT. Band edges are those of the unstrained bulk crystals in HSE06, plus any spin–orbit shift from r²SCAN in VASP, lined up by the atoms' potentials in each slab's middle, and followed to the interface along any field there.", "check_against_measurements": {"summary": "The valence offsets were compared with published measurements on 103 pairs, whatever face was measured, and the conduction offsets on 40, many of them derived from measured gaps. They were 0.91 and 0.93 eV off (root mean square). Half of the valence offsets were within 0.38 eV, but 19 missed by over 1 eV, and the worst by 3.9 eV. Sorted afterwards, those with a face that is said to be made neutral by a partly filled plane, or with a warning of a field, did no better than predicting no change, and those with a gap of over 6 eV were about 1.2 eV off. The work and the dipole are unchecked. About a fifth of the library was added after this comparison: most of its magnets, ordered alloys and semimetals, every crystal of over 24 atoms, and those with Pr, Nd or a noble gas.", "properties": {"valence offset": {"bar": "missed, with a mean error in a change of 0.92 eV, against a bar of 0.35 and 1.76 for predicting no change", "least_change_taken_as_resolved": "0.95 eV"}, "conduction offset": {"bar": "missed, with a mean error in a change of 0.70 eV, against a bar of 0.35 and 1.42 for predicting no change", "least_change_taken_as_resolved": "0.95 eV"}}}, "warnings": ["The 4f electrons of Pr are held in the core, as for a trivalent atom, by pslibrary's PAW files with an added f projector that was set by agreement with VASP.", "In real Pr₂O₃, 4f levels can lie inside this gap, which may then be narrower by over 1 eV, with a higher valence edge, and neither code has them.", "Nothing tests how far the two crystals would react in time, or whether this interface could be grown. Other faces, endings or oxygen contents can give very different values."], "caution": "Some of these results are doubtful; see the notes after them.", "substrate": {"formula": "Pr2O3", "space_group": "P-3m1", "lattice_lengths_A": [3.882, 3.882, 6.031], "face": "(0001)", "cells_in_the_ending": 1, "outer_planes_before_relaxing": "O, Pr at 0.6 Å, O at 2.1 Å", "on_the_relaxed_bare_face": "each element's outermost atom lies at a depth of 0.0 Å for O and 0.6 Å for Pr", "hse06_gap_eV": 5.2, "r2scan_rvv10_gap_without_spin_orbit_coupling_eV": 4.14, "spin_orbit_coupling_included": true, "bare_ionisation_energy_eV": 6.63, "bare_electron_affinity_eV": 1.43}, "film": {"formula": "InGaO3", "space_group": "P6_3/mmc", "lattice_lengths_A": [3.322, 3.322, 12.027], "face": "(0001)", "cells_in_the_ending": 2, "outer_planes_before_relaxing": "GaO, O₂ at 2.0 Å", "on_the_relaxed_bare_face": "each element's outermost atom lies at a depth of 0.0 Å for O, 0.7 Å for Ga and 3.5 Å for In", "note": "The lattice lengths are the unstrained crystal's, and the bare levels the strained film's.", "hse06_gap_eV": 3.3, "r2scan_rvv10_gap_without_spin_orbit_coupling_eV": 2.19, "spin_orbit_coupling_included": true, "bare_ionisation_energy_eV": 7.83, "bare_electron_affinity_eV": 4.53}, "fit": "4 cells of InGaO₃(0001) on 3 of Pr₂O₃(0001), with [2-1-10] along [1-100], in 39.1 Å² and 105 atoms; the film is strained by +1.2% and +1.2% in the plane and −1.0% along its normal", "values": {"valence_offset_eV": -1.91, "conduction_offset_eV": -3.81, "work_of_separation_J_per_m2": 1.34, "shortest_distance_across_A": 1.84, "interface_dipole_eV": -0.71, "alignment": "staggered (type II), with the lower conduction edge in InGaO₃ and the higher valence edge in Pr₂O₃"}, "standard_errors": {}, "definitions": {"valence_offset_eV": "The film's valence edge less the substrate's.", "conduction_offset_eV": "The film's conduction edge less the substrate's.", "work_of_separation_J_per_m2": "The energy to part the interface into two relaxed slabs, with the film still strained.", "shortest_distance_across_A": "The shortest distance between an atom of the substrate and one of the film.", "interface_dipole_eV": "How far joining raises the film's levels against the substrate's, from where a common vacuum level puts them."}, "search": ["the learned potential PET-MAD, with D3's dispersion, relaxed 32 placings, and has a work of separation of 1.47 J/m² for this one", "Pr₂O₃ ends, before relaxing and in one cell of its face, in O, Pr at 0.6 Å, O at 2.1 Å", "InGaO₃(0001) is made neutral by a partly filled outer plane, and ends, before relaxing and in 2 cells of its face, in GaO, O₂ at 2.0 Å", "the potential has no spin, and was given La in place of Pr"], "other_endings": [], "bonding": "shortest distance across 1.84 Å (Ga–O, the film's atom first); contacts within 1.17 times their covalent radii and 0.7 Å of both atoms' shortest: Ga–O 2.6 per nm² at 1.84 Å, O–Pr 7.7 per nm² at 2.46–3.12 Å", "structure": {"cell_A": [[0.0, 6.723, 0.0], [-5.823, -3.362, 0.0], [0.0, 0.0, 50.4]], "symbols": "O Pr O Pr O O Pr O Pr O O Pr O Pr O O Pr O Pr O O Pr O Pr O O Pr O Pr O O Pr O Pr O O Pr O Pr O O Pr O Pr O Ga O O O In In O O Ga O Ga O O O In In O O Ga O Ga O O O In In O O O Ga Ga O O O In In O O Ga O Ga O O O In In O O Ga O Ga O O O In In O O O Ga", "substrate_atoms": 45, "positions_from_the_learned_potential_A": [[-3.88, 2.24, 6.7], [-1.94, 1.12, 7.36], [-3.88, 0.01, 8.91], [-3.88, 2.24, 10.43], [-1.94, 1.12, 11.11], [-3.88, 2.24, 12.9], [-1.94, 1.12, 13.55], [-3.88, -0.0, 15.04], [-3.88, 2.24, 16.52], [-1.94, 1.12, 17.17], [-3.84, 2.18, 18.96], [-1.92, 1.15, 19.7], [-4.27, -0.3, 21.32], [-3.93, 2.23, 22.73], [-1.9, 1.13, 22.2], [-0.0, 2.24, 6.7], [-3.88, 4.48, 7.36], [-5.82, -3.36, 8.91], [-0.0, 2.24, 10.43], [-3.88, 4.48, 11.11], [-5.82, -1.12, 12.9], [-3.88, -2.24, 13.55], [0.0, 0.0, 15.04], [-5.82, -1.12, 16.52], [-3.88, -2.24, 17.17], [-0.05, 2.23, 18.95], [-3.91, -2.26, 19.69], [-5.49, 3.12, 21.16], [-0.04, 2.35, 22.93], [-4.05, -2.3, 23.84], [-1.94, 5.6, 6.7], [-0.0, 4.48, 7.36], [-1.94, 3.37, 8.91], [-1.94, 5.6, 10.43], [-5.82, 1.12, 11.11], [-1.94, 5.6, 12.9], [0.0, 4.48, 13.55], [-1.94, 3.36, 15.04], [-1.94, 5.6, 16.52], [0.0, 4.48, 17.17], [-1.94, -1.06, 18.99], [-0.01, 4.48, 19.67], [-2.03, 3.72, 21.17], [-1.91, 5.61, 22.6], [-0.0, 4.54, 23.44], [-4.74, -1.04, 43.02], [-4.81, -2.72, 43.7], [-1.4, 0.64, 41.13], [-4.4, -1.04, 41.23], [-2.36, 2.32, 40.19], [-5.36, -2.72, 40.05], [-0.45, 5.69, 39.06], [-3.41, 4.0, 39.13], [-0.48, 5.69, 37.15], [-2.42, 2.32, 37.15], [-3.39, 4.0, 37.15], [-5.33, -2.72, 37.15], [-0.48, 5.68, 35.21], [-3.39, 4.0, 35.21], [-2.42, 2.32, 34.18], [-5.33, -2.72, 34.18], [-1.45, 0.64, 33.15], [-4.36, -1.04, 33.15], [-1.45, 0.65, 31.2], [-2.42, 2.33, 31.2], [-4.36, -1.04, 31.2], [-5.33, -2.72, 31.2], [-1.44, 0.63, 29.3], [-4.43, -1.02, 29.14], [-2.39, 2.32, 28.4], [-5.36, -2.76, 28.13], [-0.49, 5.61, 27.25], [-3.34, 4.08, 27.09], [-2.32, 2.54, 24.73], [-2.93, 4.3, 25.3], [-4.74, 2.32, 43.02], [-4.81, 0.64, 43.7], [-1.4, 4.01, 41.13], [-4.4, 2.32, 41.23], [-2.36, -1.04, 40.19], [-5.36, 0.64, 40.05], [-0.45, 2.32, 39.06], [-3.41, 0.64, 39.13], [-0.48, 2.32, 37.15], [-2.42, -1.04, 37.15], [-3.39, 0.64, 37.15], [-5.33, 0.64, 37.15], [-0.48, 2.32, 35.21], [-3.39, 0.64, 35.21], [-2.42, -1.04, 34.18], [-5.33, 0.64, 34.18], [-1.45, 4.0, 33.15], [-4.36, 2.32, 33.15], [-1.45, 4.01, 31.2], [-2.42, -1.04, 31.2], [-4.36, 2.33, 31.2], [-5.33, 0.65, 31.2], [-1.41, 3.97, 29.25], [-4.34, 2.38, 29.25], [-2.39, -1.03, 28.28], [-5.29, 0.71, 28.2], [-0.77, 1.9, 26.93], [-3.31, 0.71, 27.19], [-2.22, -0.63, 24.96], [-2.06, 1.02, 25.79]], "relaxed_positions_A": [[-3.88, 2.24, 6.7], [-1.94, 1.12, 7.36], [-3.88, 0.01, 8.91], [-3.88, 2.24, 10.43], [-1.94, 1.12, 11.11], [-3.88, 2.24, 12.9], [-1.94, 1.12, 13.55], [-3.88, 0.0, 15.04], [-3.88, 2.24, 16.52], [-1.94, 1.12, 17.17], [-3.84, 2.21, 18.96], [-1.92, 1.14, 19.65], [-4.2, -0.22, 21.2], [-3.91, 2.23, 22.63], [-1.9, 1.13, 22.19], [-0.0, 2.24, 6.7], [-3.88, 4.48, 7.36], [-5.82, -3.36, 8.91], [-0.0, 2.24, 10.43], [-3.88, 4.48, 11.11], [-5.82, -1.12, 12.9], [-3.88, -2.24, 13.55], [0.0, 0.0, 15.04], [-5.82, -1.12, 16.52], [-3.88, -2.24, 17.17], [-0.04, 2.22, 18.95], [-3.89, -2.25, 19.61], [-5.53, 3.16, 21.15], [0.0, 2.36, 22.69], [-4.03, -2.27, 23.7], [-1.94, 5.6, 6.7], [-0.0, 4.48, 7.36], [-1.94, 3.37, 8.91], [-1.94, 5.6, 10.43], [-5.82, 1.12, 11.11], [-1.94, 5.6, 12.9], [0.0, 4.48, 13.55], [-1.94, 3.36, 15.04], [-1.94, 5.6, 16.52], [0.0, 4.48, 17.17], [-1.94, -1.06, 18.98], [0.01, 4.48, 19.58], [-1.98, 3.69, 21.15], [-1.82, 5.61, 22.53], [0.03, 4.52, 23.42], [-4.78, -1.06, 42.91], [-4.84, -2.74, 43.59], [-1.44, 0.62, 41.02], [-4.44, -1.06, 41.13], [-2.4, 2.3, 40.09], [-5.4, -2.74, 39.95], [-0.49, 5.67, 38.96], [-3.45, 3.98, 39.03], [-0.52, 5.67, 37.05], [-2.46, 2.3, 37.05], [-3.43, 3.98, 37.05], [-5.37, -2.74, 37.05], [-0.51, 5.66, 35.1], [-3.42, 3.98, 35.1], [-2.45, 2.3, 34.07], [-5.37, -2.74, 34.07], [-1.48, 0.62, 33.04], [-4.4, -1.06, 33.04], [-1.48, 0.63, 31.1], [-2.45, 2.31, 31.1], [-4.4, -1.06, 31.1], [-5.37, -2.74, 31.1], [-1.48, 0.61, 29.21], [-4.45, -1.04, 29.07], [-2.44, 2.32, 28.28], [-5.39, -2.78, 28.03], [-0.51, 5.6, 27.16], [-3.38, 4.07, 27.01], [-2.4, 2.55, 24.68], [-2.97, 4.31, 25.19], [-4.78, 2.3, 42.91], [-4.84, 0.62, 43.59], [-1.44, 3.99, 41.02], [-4.44, 2.3, 41.13], [-2.4, -1.06, 40.09], [-5.4, 0.62, 39.95], [-0.49, 2.3, 38.96], [-3.45, 0.62, 39.03], [-0.52, 2.3, 37.05], [-2.46, -1.06, 37.05], [-3.43, 0.62, 37.05], [-5.37, 0.62, 37.05], [-0.51, 2.3, 35.1], [-3.42, 0.62, 35.1], [-2.45, -1.06, 34.07], [-5.37, 0.62, 34.07], [-1.48, 3.98, 33.04], [-4.4, 2.3, 33.04], [-1.48, 3.99, 31.1], [-2.45, -1.06, 31.1], [-4.4, 2.31, 31.1], [-5.37, 0.63, 31.1], [-1.45, 3.96, 29.16], [-4.38, 2.34, 29.16], [-2.42, -1.05, 28.15], [-5.33, 0.66, 28.05], [-0.8, 1.91, 26.87], [-3.35, 0.7, 27.1], [-2.22, -0.65, 24.91], [-2.11, 1.02, 25.67]], "largest_force_eV_per_A": 0.065}, "notes_on_the_results": {"warnings": ["InGaO₃'s bare levels, and so the dipole, are those of its partly filled plane, and may be far from a real surface's. So may the line-up, where the crystals hardly bond.", "The joined cell has rearranged, moving an atom of Ga in InGaO₃ by 1.5 Å, and another search could end elsewhere."]}, "run_times": ["structure search with the learned potential PET-MAD and D3 (105 atoms): 285 s on 16 vCPUs (AMD EPYC).", "r²SCAN+rVV10 potentials and edges of a bulk crystal in our DFT code, 2 runs (5 to 10 atoms): 6 to 10 s each on 16 vCPUs (AMD EPYC, Intel Xeon).", "HSE06 band edges of a bulk crystal in our DFT code (5 atoms): 28 s on 16 vCPUs (Intel Xeon).", "HSE06 band edges of a bulk crystal in our DFT code (10 atoms): 8 s on 16 vCPUs (AMD EPYC).", "r²SCAN+rVV10 relaxation of a slab in our DFT code, 3 runs (45 to 105 atoms): 79 to 410 s each on 16 vCPUs (AMD EPYC, Intel Xeon).", "r²SCAN+rVV10 single point of a slab in our DFT code, 3 runs (45 to 105 atoms): 35 to 80 s each on 16 vCPUs (AMD EPYC, Intel Xeon)."]}